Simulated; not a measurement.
{"series": "Adsorption of TiCl4 on rutile TiO₂(110)", "what_changes": "how the surface is ended", "about": "These values are gathered from the members' own records, and the series may have further members that aren't given here. A pair of members is compared in the methods that have both. The methods disagree on it if two put it in opposite orders, each by more than any stated margin, and it's otherwise too close to tell if one is within that margin. Signs are counted likewise. A percentage is null where the mean size is within the margin. Agreement between methods doesn't show that they're right.", "quantities": [{"quantity": "adsorption energy, in eV", "methods_and_checks": ["Plane-wave PAW DFT, with one adsorbate in a periodic slab's cell. A learned potential proposed the poses, r²SCAN+rVV10 relaxed the best, and the other functionals took its lowest structure, which they relaxed again on metals and left as it was elsewhere, so another form may be lower in them. Each value is for the lowest structure found in which the adsorbate stays whole, counted from the clean slab and the free adsorbate, and is negative for binding. A member that reacted in every start, or in effect in its lowest structure, is missing. Reactions weren't searched for and no barrier was calculated, so a member with no remark on a lower product may be only metastable too. Members can also differ in their cell, as each one's coverage shows, and unlike surfaces in their slab's thickness and in how fully they're ended."], "members": [{"member": "bare rutile TiO₂(110)", "note": "0.9 per nm²; Cl bonded to the surface's Ti at 2.95 Å; the search also met a lower product of a reaction, at -2.05 eV in r²SCAN+rVV10; its class is unchecked against measurements", "r²SCAN+rVV10": -0.77, "rev-vdW-DF2": -0.61, "RPBE-D3": -0.66, "HSE06-D3": -1.02, "ωB97M-V": -0.82}, {"member": "chlorinated rutile TiO₂(110), with 2.6 terminal Cl and 2.6 bridging Cl per nm²", "note": "0.9 per nm²; Cl bonded to the surface's Ti at 2.55 Å; its class is unchecked against measurements", "r²SCAN+rVV10": -0.66, "rev-vdW-DF2": -0.46, "RPBE-D3": -0.35, "HSE06-D3": -0.9, "ωB97M-V": -0.69}, {"member": "fluorinated rutile TiO₂(110), with 5.2 terminal F and 5.2 bridging F per nm²", "note": "0.9 per nm²; no bond to the surface; counted from a metastable form of the clean slab; its class is unchecked against measurements", "r²SCAN+rVV10": -0.38, "rev-vdW-DF2": -0.27, "RPBE-D3": -0.36, "HSE06-D3": -0.54, "ωB97M-V": -0.39}], "agreement": {"margin": 0.05, "all methods": {"on_each_member's_sign": {"agree": 3, "disagree": 0}, "on_each_pair's_order": {"agree": 2, "disagree": 0, "too_close_to_tell": 1}}, "rev-vdW-DF2 against r²SCAN+rVV10": {"on_each_member's_sign": {"agree": 3, "disagree": 0}, "on_each_pair's_order": {"agree": 3, "disagree": 0}, "mean_difference": 0.157, "mean_absolute_difference_as_percent_of_the_mean_size": 26.0, "mean_absolute_difference_in_changes_between_members_as_percent_of_their_mean_size": 23.1}, "RPBE-D3 against r²SCAN+rVV10": {"on_each_member's_sign": {"agree": 3, "disagree": 0}, "on_each_pair's_order": {"agree": 2, "disagree": 0, "too_close_to_tell": 1}, "mean_difference": 0.147, "mean_absolute_difference_as_percent_of_the_mean_size": 24.3, "mean_absolute_difference_in_changes_between_members_as_percent_of_their_mean_size": 74.4}, "HSE06-D3 against r²SCAN+rVV10": {"on_each_member's_sign": {"agree": 3, "disagree": 0}, "on_each_pair's_order": {"agree": 3, "disagree": 0}, "mean_difference": -0.217, "mean_absolute_difference_as_percent_of_the_mean_size": 35.9, "mean_absolute_difference_in_changes_between_members_as_percent_of_their_mean_size": 23.1}, "ωB97M-V against r²SCAN+rVV10": {"on_each_member's_sign": {"agree": 3, "disagree": 0}, "on_each_pair's_order": {"agree": 3, "disagree": 0}, "mean_difference": -0.03, "mean_absolute_difference_as_percent_of_the_mean_size": 5.0, "mean_absolute_difference_in_changes_between_members_as_percent_of_their_mean_size": 10.3}}}]}